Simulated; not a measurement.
{"formula": "Fr2Tl2Pb", "space_group": "C2/c", "property": "relaxed structure and formation energy", "method": {"name": "r²SCAN", "program": "our DFT code", "known_error": "On alloys and other crystals with few anions or none in our tests, it missed measured formation enthalpies by 0.05 eV per atom and volumes by 1.5% on average."}, "notes": ["A learned potential took the relaxation's first steps, and DFT finished it. No distortion of lower symmetry was looked for, except any that an order of spins or orbitals brings, so the crystal may be unstable against one.", "The values with spin–orbit coupling rest on a further run, with no atom moved. All the others leave it out. In our tests on six compounds, our DFT code and VASP differed by 0.01 eV per atom on average in the coupling's effect on the formation energy.", "The hull is built from a list of measured and predicted phases of these elements, in the same method. Most of those were relaxed by a learned potential and then loosely by DFT, which in a few left the potential's cell as it was.", "The states at the Fermi level are averaged over about 0.1 eV.", "Our list of phases has no other structure of this formula, so none was compared.", "Nearly all the compounds of Fr from which the hull is built are copies of like elements' compounds, so a missing competing phase is likelier than usual.", "Francium has no stable isotope, so this crystal is radioactive."], "structure": {"cell": {"a": 13.334, "b": 8.612, "c": 8.775, "beta": 109.24}, "sites": [["Fr", "8f", 0.177, 0.0555, 0.1548], ["Tl", "8f", 0.0644, 0.3692, 0.4374], ["Pb", "4e", 0, 0.6925, 0.25]], "relaxed_in": "r²SCAN", "before_relaxation": {"source": "a guess, made by putting other elements into another crystal's structure, with its cell estimated from like compounds, by learned potentials and a fit to DFT's volumes", "space_group": "C2/c", "cell": {"a": 13.398, "b": 8.551, "c": 8.687, "beta": 109.02}, "sites": [["Fr", "8f", 0.1753, 0.0616, 0.1554], ["Tl", "8f", 0.0748, 0.373, 0.4362], ["Pb", "4e", 0, 0.6942, 0.25]]}}, "values": {"formation_energy_eV_per_atom": -0.201, "energy_above_hull_meV_per_atom": 30, "band_gap_eV": 0.0, "states_at_fermi_level_per_eV_per_atom": 0.25, "unenhanced_sommerfeld_coefficient_mJ_per_K2_per_mol_of_atoms": 0.59, "density_g_per_cm3": 7.41, "volume_Å3_per_atom": 47.57, "magnetic_order": "none", "formation_energy_with_spin_orbit_eV_per_atom": -0.249, "band_gap_with_spin_orbit_eV": 0.0, "states_at_fermi_level_with_spin_orbit_per_eV_per_atom": 0.23, "dimensions_of_bonding": 3, "is_polar": false, "nearest_neighbours_Å": {"Tl–Tl": 3.17, "Tl–Pb": 3.18, "Fr–Tl": 4.07}, "neighbours": {"Fr": "5 Tl at 4.07 to 4.26 Å, 3 Pb (1 at 4.16, 1 at 4.17 and 1 at 4.27 Å) and 6 Fr at 4.49 to 5.09 Å", "Tl": "2 Tl at 3.17 and 3.24 Å, 2 Pb at 3.18 and 3.20 Å and 5 Fr at 4.07 to 4.26 Å", "Pb": "4 Tl (2 at 3.18 and 2 at 3.20 Å) and 6 Fr (2 at 4.16, 2 at 4.17 and 2 at 4.27 Å)"}, "lowest_mixture_of_other_formulas": [{"formula": "Fr5Tl9", "space_group": "P-62m", "share_of_atoms": 0.56, "formation_energy_eV_per_atom": -0.16, "structure_is_by_analogy": true}, {"formula": "FrPb", "space_group": "I4_1/acd", "share_of_atoms": 0.4, "formation_energy_eV_per_atom": -0.351, "structure_is_by_analogy": true}, {"formula": "Tl", "share_of_atoms": 0.04}], "energy_above_that_mixture_meV_per_atom": 30}, "notes_on_the_results": {"notes": ["The formation energy is relative to bcc Fr (a calculated form, as the solid has never been made), hcp Tl and fcc Pb.", "The relaxed crystal is itself among the listed phases, one built by analogy with a form of Cs₂Tl₂Pb.", "No moments survive from a start with parallel spins.", "It has no gap, as the valence and conduction bands overlap, by at least 0.58 eV.", "With spin–orbit coupling it has no gap, as the valence and conduction bands overlap by at least 0.08 eV. Without it there is none, as they overlap by at least 0.58 eV. The two overlaps come from different k-points, so a change in them needn't all be the coupling's."]}, "run_times": {"relaxation_and_ground_state": ["The learned potential PET-MAD, first guess at the structure, which DFT may not use (10 atoms): 12 s on 4 vCPUs (AMD EPYC).", "Our DFT code, r²SCAN single point, 2 runs (10 atoms): 30 s (75 k-points, light settings) and 70 s (24 k-points, spin-polarised) on 4 vCPUs (Intel Xeon).", "Our DFT code, r²SCAN single point (10 atoms, 75 k-points, spin-polarised, light settings): 29 s on 16 vCPUs (Intel Xeon).", "Our DFT code, r²SCAN relaxation, 2 runs (10 atoms): 97 s (192 k-points, 3 steps) and 1.9 min (96 k-points, 9 steps) on 16 vCPUs (Intel Xeon).", "Our DFT code, r²SCAN single point with band energies, 3 runs (10 atoms, 100 k-points): from 22 s (bands at 26 k-points) to 45 s (bands at 152 k-points) on 16 vCPUs (Intel Xeon), summing to 91 s.", "Our DFT code, r²SCAN single point with density of states (10 atoms, 48 k-points, 384-point k-mesh for the density of states): 27 s on 16 vCPUs (Intel Xeon).", "Our DFT code, r²SCAN+SOC single point with density of states (10 atoms, 48 k-points, 384-point k-mesh for the density of states): 5.6 min on 16 vCPUs (Intel Xeon).", "Our DFT code, r²SCAN+SOC single point with band energies (10 atoms, 48 k-points, bands at 12 k-points): 2.2 min on 16 vCPUs (Intel Xeon).", "Together these used 3.8 vCPU-hours."]}}